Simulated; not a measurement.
{"formula": "Pb4ZrSb3O13", "space_group": "R3m", "property": "plasma frequency and Fermi velocity", "method": {"name": "r²SCAN", "program": "The DFT code and BoltzTraP2 26.3.1", "known_error": "In our tests on 28 metals, its plasma frequencies missed the measured ones by 13% in the median and were mostly too high, most of all in the magnets Fe and FeSn, at 1.7 and 2.6 times the measured."}, "notes": ["BoltzTraP2 interpolated the bands from 85 irreducible k-points. The sums over the Fermi surface are at 300 K, without spin–orbit coupling. The plasma frequency is Drude's, unscreened. All electrons are taken to have one mean free path λ, which isn't calculated. Correlations that make electrons heavier are left out."], "structure": {"cell": {"a": 7.532, "c": 18.566}, "sites": [["Pb", "3a", 0, 0, 0], ["Pb", "9b", 0.1657, 0.8343, 0.8354], ["Zr", "3a", 0, 0, 0.5017], ["Sb", "9b", 0.1665, 0.8335, 0.3353], ["O", "3a", 0, 0, 0.1256], ["O", "9b", 0.1302, 0.8698, 0.6896], ["O", "9b", 0.1333, 0.8667, 0.4393], ["O", "9b", 0.1987, 0.8013, 0.2309], ["O", "9b", 0.2042, 0.7958, 0.9818]], "relaxed_in": "r²SCAN", "starting_structure": "a guess, made by putting other elements into another crystal's structure, and relaxing or resizing it with learned potentials"}, "values": {"plasma_frequency_eV": 2.3, "rms_fermi_velocity_1e5_m_per_s": 4.69, "resistivity_times_mean_free_path_1e-16_ohm_m2": 45.7, "lowest_plasma_frequency_eV": 2.25, "highest_plasma_frequency_eV": 2.33, "resistivity_times_mean_free_path_along_best_axis_1e-16_ohm_m2": 45.5, "resistivity_times_mean_free_path_along_worst_axis_1e-16_ohm_m2": 45.8}, "ground_state": {"method": "r²SCAN", "program": "dft", "energy_above_hull_meV_per_atom": 17, "magnetic_order": "none"}, "notes_on_the_results": {"notes": ["The plasma frequency is 2.33 eV in the ab plane and 2.25 along c, with a root mean square of 2.30. On their own k-mesh, these sums have 0.13 states per eV and atom at the Fermi level.", "The resistivity times λ is 45.8 × 10⁻¹⁶ Ω m² in the ab plane and 45.5 along c, with a harmonic mean of 45.7.", "The remaining notes are on the crystal's structure and ground state.", "The ground state's Fermi level lies about 1.3 eV above a gap of about 2.1 eV, with 1 electron between them for every 21 atoms."]}, "run_times": {"this_property": ["r²SCAN single point with band energies, 3 runs (21 atoms, 196 k-points): from 13 s (bands at 32 k-points) to 49 s (bands at 320 k-points) on 16 vCPUs, summing to 99 s.", "BoltzTraP2, band interpolation and Boltzmann transport, 2 runs (21 atoms, 2 bands): 2 s (32 irreducible k-points) and 2 s (85 irreducible k-points) on 4 vCPUs (AMD EPYC).", "Together these used 27 vCPU-minutes."]}}